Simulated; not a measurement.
{"material": "Pmmn CrSBr(001) on Fd-3m MgAl₂O₄(100)", "family": "junctions of semiconductors and insulators", "design": {"substrate": "MgAl2O4", "film": "CrSBr", "fit": 1}, "method": "One abrupt interface between two stoichiometric slabs in vacuum, at 0 K, with the film strained to the substrate. Indices are on the axes of each space group's standard setting. Each crystal was relaxed beforehand in r²SCAN+rVV10 in VASP. The learned potential PET-MAD ranked its faces and endings, and with D3 chose the arrangement, and but for magnetic metals and some other magnets set the film's thinning and inner displacements and each slab's far face, which DFT holds as they are. r²SCAN+rVV10 in our DFT code (PAW, 480 eV, dipole correction) relaxed up to 6 Å on each side of the interface, and the same atoms of each slab alone, for up to three pairs of endings. The values are those of the pair with the highest work of separation less the cost of its two cuts, which is the potential's less what the bare slabs gain in DFT. That pair's bare substrate is then looked up in a table, made once beforehand, of the slabs that this library's calculations relaxed for the same cut of that face. The lowest in the same cell and on the same k-mesh is taken, unless one on another mesh, or in a smaller cell that tiles this one, is clearly lower. Any with more paired anions is passed over. The table's slab is run as it stands, in this cell and on this k-mesh, and here it's 0.81 J/m² lower than the search's own. So the work of separation, the substrate's bare levels and the dipole are that slab's. The bare film is the search's own, and may not be its lowest. The film is then joined to that slab again, as it is wherever under 0.5 J/m² of work is left. On that build the new cell ends 0.83 J/m² below the first, so it's reported, and its positions from the learned potential are that placing's. The single points of both bare slabs are then that build's too, as are the bulk runs that line the slabs up. HSE06's edges are from an earlier build, and keep the places that they have there against the middle of r²SCAN+rVV10's gap. Band edges are those of the unstrained bulk crystals in HSE06, plus any spin–orbit shift, lined up by the atoms' potentials in each slab's middle, and followed to the interface along any field there. The spin–orbit shifts of CrSBr are from r²SCAN in VASP.", "check_against_measurements": {"summary": "The valence offsets were compared with published measurements on 103 pairs, whatever face was measured, and the conduction offsets on 40, many of them derived from measured gaps. They were 0.91 and 0.93 eV off (root mean square). Half of the valence offsets were within 0.38 eV, but 19 missed by over 1 eV, and the worst by 3.9 eV. Sorted afterwards, those with a face that is said to be made neutral by a partly filled plane, or with a warning of a field, did no better than predicting no change, and those with a gap of over 6 eV were about 1.2 eV off. The work and the dipole are unchecked. About a fifth of the library was added after this comparison: most of its magnets, ordered alloys and semimetals, every crystal of over 24 atoms, and those with Pr, Nd or a noble gas.", "properties": {"valence offset": {"bar": "missed, with a mean error in a change of 0.92 eV, against a bar of 0.35 and 1.76 for predicting no change", "least_change_taken_as_resolved": "0.95 eV"}, "conduction offset": {"bar": "missed, with a mean error in a change of 0.70 eV, against a bar of 0.35 and 1.42 for predicting no change", "least_change_taken_as_resolved": "0.95 eV"}}}, "known_limit": "Our DFT code often warns that a k-mesh, which is shifted off Γ, lacks the crystal's symmetry. For 107 bulk crystals with that warning, the HSE06 gaps were within 0.1 eV of VASP's. Its effect on the slabs is untested.", "warnings": ["HSE06 can miss a magnet's gap by over 1 eV. It makes those of iron(III)'s and chromium(III)'s oxides too wide, and those of manganese(II)'s compounds too narrow.", "Nothing tests how far the two crystals would react in time, or whether this interface could be grown. Other faces, endings or oxygen contents can give very different values."], "caution": "Some of these results are doubtful; see the notes after them.", "substrate": {"formula": "MgAl2O4", "space_group": "Fd-3m", "lattice_lengths_A": [8.062, 8.062, 8.062], "face": "(100)", "cells_in_the_ending": 1, "outer_planes_before_relaxing": "AlO₂, Mg at 1.1 Å, Al₂O₄ at 2.1 Å (the cut goes through a plane of Al₂O₄, and leaves it partly filled, with AlO₂)", "on_the_relaxed_bare_face": "each element's outermost atom lies at a depth of 0.0 Å for O, 1.0 Å for Al and 1.2 Å for Mg", "hse06_gap_eV": 7.27, "r2scan_rvv10_gap_without_spin_orbit_coupling_eV": 6.23, "spin_orbit_coupling_included": false, "bare_ionisation_energy_eV": 8.95, "bare_electron_affinity_eV": 1.68}, "film": {"formula": "CrSBr", "space_group": "Pmmn", "lattice_lengths_A": [3.525, 4.746, 7.974], "face": "(001)", "cells_in_the_ending": 1, "outer_planes_before_relaxing": "Br, Cr at 1.8 Å, S at 2.2 Å", "on_the_relaxed_bare_face": "each element's outermost atom lies at a depth of 0.0 Å for Br, 1.8 Å for Cr and 2.2 Å for S", "note": "The lattice lengths are the unstrained crystal's, and the bare levels the strained film's.", "hse06_gap_eV": 1.73, "r2scan_rvv10_gap_without_spin_orbit_coupling_eV": 0.96, "spin_orbit_coupling_included": true, "bare_ionisation_energy_eV": 6.82, "bare_electron_affinity_eV": 5.08}, "fit": "6 cells of CrSBr(001) on 3 of MgAl₂O₄(100), with [110] along [011], in 97.5 Å² and 297 atoms; the film is strained by +1.7% and −4.5% in the plane and +1.6% along its normal", "values": {"valence_offset_eV": null, "conduction_offset_eV": null, "work_of_separation_J_per_m2": null, "shortest_distance_across_A": null, "interface_dipole_eV": null, "alignment": null}, "standard_errors": {}, "definitions": {"valence_offset_eV": "The film's valence edge less the substrate's.", "conduction_offset_eV": "The film's conduction edge less the substrate's.", "work_of_separation_J_per_m2": "The energy to part the interface into two relaxed slabs, with the film still strained.", "shortest_distance_across_A": "The shortest distance between an atom of the substrate and one of the film.", "interface_dipole_eV": "How far joining raises the film's levels against the substrate's, from where a common vacuum level puts them."}, "search": ["MgAl₂O₄ ends, before relaxing and in one cell of its face, in AlO₂, Mg at 1.1 Å, Al₂O₄ at 2.1 Å (the cut goes through a plane of Al₂O₄, and leaves it partly filled, with AlO₂)", "CrSBr ends, before relaxing and in one cell of its face, in Br, Cr at 1.8 Å, S at 2.2 Å", "the potential has no spin, and was given Al in place of Cr", "in the search, magnetic CrSBr kept its bulk's structure throughout"], "other_endings": [], "bonding": null, "magnetism": ["bulk CrSBr is ferromagnetic, with 3.1 µB on Cr and 3.0 µB for each formula unit, which came lowest from 7 collinear starts in VASP's r²SCAN before it was relaxed, though another nearly ties with it; longer and non-collinear orders weren't tried, and the real crystal's may differ", "in our DFT code, by Hirshfeld's partition and not in VASP's spheres, its magnetic atoms nearest the interface have 2.9 µB on Cr, against 2.9 µB on Cr at the bare face; inside the slab they have 2.9 µB on Cr", "CrSBr's spin–orbit shifts are for one arbitrary direction of its spins", "with spins started as in the bulk, the joined cell has 108.0 µB, and its parts 108.0"], "moments_of_the_structures_atoms_bohr_magnetons": [0.0, -0.0, -0.0, -0.0, -0.0, 0.0, 0.0, -0.0, 0.0, 0.0, 0.0, -0.0, -0.0, 0.0, 0.0, 0.0, 0.0, 0.0, -0.0, -0.0, 0.0, 0.0, 0.0, 0.0, 0.0, -0.0, -0.0, -0.0, -0.0, 0.0, 0.0, -0.0, -0.0, -0.0, -0.0, -0.0, 0.0, 0.0, 0.0, -0.0, -0.0, 0.0, -0.0, 0.0, 0.0, 0.0, -0.0, 0.0, 0.0, 0.0, 0.0, 0.0, 0.0, -0.0, 0.0, 0.0, 0.0, 0.0, 0.0, 0.0, -0.0, 0.0, 0.0, -0.0, -0.0, -0.0, -0.0, -0.0, 0.0, 0.0, -0.0, 0.0, 0.0, 0.0, -0.0, 0.0, -0.0, 0.0, 0.0, 0.0, 0.0, -0.0, -0.0, 0.0, 0.0, 0.0, 0.0, 0.0, -0.0, -0.0, -0.0, -0.0, 0.0, 0.0, -0.0, -0.0, -0.0, -0.0, -0.0, 0.0, 0.0, 0.0, -0.0, -0.0, 0.0, 0.0, 0.0, 0.0, 0.0, 0.0, 0.0, 0.0, 0.0, 0.0, -0.0, 0.0, -0.0, 0.0, 0.0, 0.0, 0.0, 0.0, 0.0, 0.0, 0.0, -0.0, 0.0, -0.0, -0.0, -0.0, -0.0, 0.0, 0.0, -0.0, 0.0, 0.0, 0.0, -0.0, -0.0, -0.0, 0.0, 0.0, 0.0, 0.0, -0.0, -0.0, 0.0, -0.0, 0.0, 0.0, 0.0, -0.0, -0.0, -0.0, -0.0, 0.0, 0.0, -0.0, -0.0, -0.0, -0.0, -0.0, 0.0, 0.0, 0.0, -0.0, -0.0, 0.0, -0.0, 0.0, 0.0, 0.0, -0.0, 0.0, 0.0, 0.0, 0.0, -0.0, 0.0, 0.0, -0.0, 0.0, 0.0, 0.0, 0.0, 0.0, -0.0, 0.0, -0.0, 0.08, 2.91, 0.01, 0.01, 2.91, 0.08, 0.08, 2.91, 0.01, 0.01, 2.91, 0.08, 0.08, 2.91, 0.01, 0.01, 2.91, 0.08, 0.08, 2.91, 0.01, 0.01, 2.91, 0.08, 0.08, 2.91, 0.01, 0.01, 2.91, 0.08, 0.08, 2.91, 0.01, 0.01, 2.91, 0.08, 0.08, 2.91, 0.01, 0.01, 2.91, 0.08, 0.08, 2.91, 0.01, 0.01, 2.91, 0.08, 0.08, 2.91, 0.01, 0.01, 2.92, 0.07, 0.08, 2.91, 0.01, 0.01, 2.91, 0.08, 0.08, 2.91, 0.01, 0.01, 2.91, 0.08, 0.08, 2.91, 0.01, 0.01, 2.9, 0.08, 0.08, 2.91, 0.01, 0.01, 2.91, 0.08, 0.08, 2.91, 0.01, 0.01, 2.91, 0.08, 0.08, 2.91, 0.01, 0.01, 2.91, 0.08, 0.08, 2.91, 0.01, 0.01, 2.91, 0.08, 0.08, 2.91, 0.01, 0.01, 2.91, 0.08, 0.08, 2.91, 0.01, 0.01, 2.91, 0.08], "structure": {"cell_A": [[5.7, 0.0, 0.0], [0.0, 17.101, 0.0], [0.0, 0.0, 57.6]], "symbols": "O Al O Mg O O Al Al O O Mg O O Al Al O O Mg O O Al Al O O Mg O O Al Al O O Mg O O Al Al O O Mg O O Al Al O O Mg O O Al Al O O Mg O O Al Al O O Mg O Al O O Al O Mg O O Al Al O O Mg O O Al Al O O Mg O O Al Al O O Mg O O Al Al O O Mg O O Al Al O O Mg O O Al Al O O Mg O O Al Al O O Mg O O Al Al O O Mg O Al O O Al O Mg O O Al Al O O Mg O O Al Al O O Mg O O Al Al O O Mg O O Al Al O O Mg O O Al Al O O Mg O O Al Al O O Mg O O Al Al O O Mg O O Al Al O O Mg O Al O Br Cr S S Cr Br Br Cr S S Cr Br Br Cr S S Cr Br Br Cr S S Cr Br Br Cr S S Cr Br Br Cr S S Cr Br Br Cr S S Cr Br Br Cr S S Cr Br Br Cr S S Cr Br Br Cr S S Cr Br Br Cr S S Cr Br Br Cr S S Cr Br Br Cr S S Cr Br Br Cr S S Cr Br Br Cr S S Cr Br Br Cr S S Cr Br Br Cr S S Cr Br Br Cr S S Cr Br", "substrate_atoms": 189, "positions_from_the_learned_potential_A": [[1.28, 3.2, 7.24], [5.66, 3.94, 7.87], [4.09, 4.57, 7.78], [2.75, 3.1, 8.41], [5.61, 1.12, 9.48], [0.09, 4.37, 9.61], [4.18, 17.01, 9.52], [1.35, 0.05, 9.84], [2.71, 4.44, 9.86], [2.79, 1.27, 9.59], [0.01, 2.7, 10.65], [1.56, 0.08, 11.65], [4.09, 0.01, 11.53], [2.87, 1.45, 11.67], [2.83, 4.28, 11.69], [4.12, 2.85, 11.77], [1.57, 2.84, 11.8], [5.64, 17.1, 12.69], [2.85, 4.12, 13.59], [2.85, 1.58, 13.59], [1.43, 2.85, 13.69], [4.28, 2.85, 13.69], [0.0, 1.58, 13.8], [0.0, 4.12, 13.8], [2.85, 0.0, 14.7], [4.43, 2.85, 15.6], [1.27, 2.85, 15.6], [0.0, 4.28, 15.71], [0.0, 1.43, 15.71], [1.27, 0.0, 15.82], [4.43, 0.0, 15.82], [2.85, 2.85, 16.72], [0.0, 1.27, 17.62], [0.0, 4.43, 17.62], [4.28, 0.0, 17.73], [1.43, 0.0, 17.73], [2.85, 4.43, 17.83], [2.85, 1.27, 17.83], [0.0, 2.85, 18.73], [1.58, 0.0, 19.63], [4.12, 0.0, 19.63], [2.85, 1.43, 19.74], [2.85, 4.28, 19.74], [4.12, 2.85, 19.85], [1.58, 2.85, 19.85], [0.0, 0.04, 20.73], [2.85, 4.09, 21.67], [2.85, 1.58, 21.67], [1.39, 2.8, 21.77], [4.31, 2.8, 21.77], [0.0, 1.63, 21.75], [0.0, 4.18, 21.89], [2.85, 17.09, 22.69], [4.38, 2.93, 23.74], [1.32, 2.93, 23.74], [0.0, 4.32, 23.69], [4.34, 1.47, 24.89], [1.44, 16.89, 24.13], [4.26, 16.89, 24.13], [2.85, 3.84, 24.66], [0.0, 1.56, 25.88], [1.36, 1.47, 24.9], [2.85, 1.97, 25.6], [1.28, 8.9, 7.24], [5.66, 9.64, 7.87], [4.09, 10.27, 7.78], [2.75, 8.8, 8.41], [5.61, 6.82, 9.48], [0.09, 10.07, 9.61], [4.18, 5.61, 9.52], [1.35, 5.75, 9.84], [2.71, 10.14, 9.86], [2.79, 6.97, 9.59], [0.01, 8.4, 10.65], [1.56, 5.78, 11.65], [4.09, 5.71, 11.53], [2.87, 7.15, 11.67], [2.83, 9.98, 11.69], [4.12, 8.55, 11.77], [1.57, 8.54, 11.8], [5.64, 5.7, 12.69], [2.85, 9.82, 13.59], [2.85, 7.28, 13.59], [1.43, 8.55, 13.69], [4.28, 8.55, 13.69], [0.0, 7.28, 13.8], [0.0, 9.82, 13.8], [2.85, 5.7, 14.7], [4.43, 8.55, 15.6], [1.27, 8.55, 15.6], [0.0, 9.98, 15.71], [0.0, 7.13, 15.71], [1.27, 5.7, 15.82], [4.43, 5.7, 15.82], [2.85, 8.55, 16.72], [0.0, 6.97, 17.62], [0.0, 10.13, 17.62], [4.28, 5.7, 17.73], [1.43, 5.7, 17.73], [2.85, 10.13, 17.83], [2.85, 6.97, 17.83], [0.0, 8.55, 18.73], [1.58, 5.7, 19.63], [4.12, 5.7, 19.63], [2.85, 7.13, 19.74], [2.85, 9.98, 19.74], [4.12, 8.55, 19.85], [1.58, 8.55, 19.85], [0.0, 5.74, 20.73], [2.85, 9.79, 21.67], [2.85, 7.28, 21.67], [1.39, 8.5, 21.77], [4.31, 8.5, 21.77], [0.0, 7.33, 21.75], [0.0, 9.88, 21.89], [2.85, 5.69, 22.69], [4.38, 8.63, 23.74], [1.32, 8.63, 23.74], [0.0, 10.02, 23.69], [4.34, 7.17, 24.89], [1.44, 5.49, 24.13], [4.26, 5.49, 24.13], [2.85, 9.54, 24.66], [0.0, 7.26, 25.88], [1.36, 7.17, 24.9], [2.85, 7.67, 25.6], [1.28, 14.6, 7.24], [5.66, 15.34, 7.87], [4.09, 15.97, 7.78], [2.75, 14.5, 8.41], [5.61, 12.53, 9.48], [0.09, 15.78, 9.61], [4.18, 11.31, 9.52], [1.35, 11.45, 9.84], [2.71, 15.84, 9.86], [2.79, 12.67, 9.59], [0.01, 14.1, 10.65], [1.56, 11.48, 11.65], [4.09, 11.41, 11.53], [2.87, 12.85, 11.67], [2.83, 15.68, 11.69], [4.12, 14.25, 11.77], [1.57, 14.25, 11.8], [5.64, 11.4, 12.69], [2.85, 15.52, 13.59], [2.85, 12.98, 13.59], [1.43, 14.25, 13.69], [4.28, 14.25, 13.69], [0.0, 12.98, 13.8], [0.0, 15.52, 13.8], [2.85, 11.4, 14.7], [4.43, 14.25, 15.6], [1.27, 14.25, 15.6], [0.0, 15.68, 15.71], [0.0, 12.83, 15.71], [1.27, 11.4, 15.82], [4.43, 11.4, 15.82], [2.85, 14.25, 16.72], [0.0, 12.67, 17.62], [0.0, 15.83, 17.62], [4.28, 11.4, 17.73], [1.43, 11.4, 17.73], [2.85, 15.83, 17.83], [2.85, 12.67, 17.83], [0.0, 14.25, 18.73], [1.58, 11.4, 19.63], [4.12, 11.4, 19.63], [2.85, 12.83, 19.74], [2.85, 15.68, 19.74], [4.12, 14.25, 19.85], [1.58, 14.25, 19.85], [0.0, 11.44, 20.73], [2.85, 15.49, 21.67], [2.85, 12.98, 21.67], [1.39, 14.2, 21.77], [4.31, 14.2, 21.77], [0.0, 13.04, 21.75], [0.0, 15.58, 21.89], [2.85, 11.39, 22.69], [4.38, 14.33, 23.74], [1.32, 14.33, 23.74], [0.0, 15.73, 23.69], [4.34, 12.87, 24.89], [1.44, 11.19, 24.13], [4.26, 11.19, 24.13], [2.85, 15.24, 24.66], [0.0, 12.96, 25.88], [1.36, 12.87, 24.9], [2.85, 13.37, 25.6], [4.04, 0.19, 50.36], [4.99, 15.86, 48.56], [3.09, 14.44, 48.15], [4.04, 0.19, 46.92], [2.14, 15.86, 46.51], [3.09, 14.44, 44.71], [4.04, 0.19, 42.27], [4.99, 15.86, 40.46], [3.09, 14.44, 40.05], [4.04, 0.19, 38.83], [2.14, 15.86, 38.42], [3.09, 14.44, 36.61], [4.04, 0.19, 34.17], [4.99, 15.86, 32.36], [3.09, 14.44, 31.96], [4.04, 0.19, 30.72], [2.14, 15.86, 30.32], [3.09, 14.44, 28.5], [0.24, 14.44, 50.36], [1.19, 13.01, 48.56], [4.99, 11.59, 48.15], [0.24, 14.44, 46.92], [4.04, 13.01, 46.51], [4.99, 11.59, 44.71], [0.24, 14.44, 42.27], [1.19, 13.01, 40.46], [4.99, 11.59, 40.05], [0.24, 14.44, 38.83], [4.04, 13.01, 38.42], [4.99, 11.59, 36.61], [0.24, 14.44, 34.17], [1.19, 13.01, 32.36], [4.99, 11.59, 31.96], [0.24, 14.44, 30.72], [4.04, 13.01, 30.32], [4.99, 11.59, 28.5], [4.04, 8.74, 50.36], [4.99, 7.31, 48.56], [3.09, 5.89, 48.15], [4.04, 8.74, 46.92], [2.14, 7.31, 46.51], [3.09, 5.89, 44.71], [4.04, 8.74, 42.27], [4.99, 7.31, 40.46], [3.09, 5.89, 40.05], [4.04, 8.74, 38.83], [2.14, 7.31, 38.42], [3.09, 5.89, 36.61], [4.04, 8.74, 34.17], [4.99, 7.31, 32.36], [3.09, 5.89, 31.96], [4.04, 8.74, 30.72], [2.14, 7.31, 30.32], [3.09, 5.89, 28.5], [2.14, 11.59, 50.36], [3.09, 10.16, 48.56], [1.19, 8.74, 48.15], [2.14, 11.59, 46.92], [0.24, 10.16, 46.51], [1.19, 8.74, 44.71], [2.14, 11.59, 42.27], [3.09, 10.16, 40.46], [1.19, 8.74, 40.05], [2.14, 11.59, 38.83], [0.24, 10.16, 38.42], [1.19, 8.74, 36.61], [2.14, 11.59, 34.17], [3.09, 10.16, 32.36], [1.19, 8.74, 31.96], [2.14, 11.59, 30.72], [0.24, 10.16, 30.32], [1.19, 8.74, 28.5], [0.24, 5.89, 50.36], [1.19, 4.46, 48.56], [4.99, 3.04, 48.15], [0.24, 5.89, 46.92], [4.04, 4.46, 46.51], [4.99, 3.04, 44.71], [0.24, 5.89, 42.27], [1.19, 4.46, 40.46], [4.99, 3.04, 40.05], [0.24, 5.89, 38.83], [4.04, 4.46, 38.42], [4.99, 3.04, 36.61], [0.24, 5.89, 34.17], [1.19, 4.46, 32.36], [4.99, 3.04, 31.96], [0.24, 5.89, 30.72], [4.04, 4.46, 30.32], [4.99, 3.04, 28.5], [2.14, 3.04, 50.36], [3.09, 1.61, 48.56], [1.19, 0.19, 48.15], [2.14, 3.04, 46.92], [0.24, 1.61, 46.51], [1.19, 0.19, 44.71], [2.14, 3.04, 42.27], [3.09, 1.61, 40.46], [1.19, 0.19, 40.05], [2.14, 3.04, 38.83], [0.24, 1.61, 38.42], [1.19, 0.19, 36.61], [2.14, 3.04, 34.17], [3.09, 1.61, 32.36], [1.19, 0.19, 31.96], [2.14, 3.04, 30.72], [0.24, 1.61, 30.32], [1.19, 0.19, 28.5]], "relaxed_positions_A": [[1.28, 3.2, 7.24], [5.66, 3.94, 7.87], [4.09, 4.57, 7.78], [2.75, 3.1, 8.41], [5.61, 1.12, 9.48], [0.09, 4.37, 9.61], [4.18, 17.01, 9.52], [1.35, 0.05, 9.84], [2.71, 4.44, 9.86], [2.79, 1.27, 9.59], [0.01, 2.7, 10.65], [1.56, 0.08, 11.65], [4.09, 0.01, 11.53], [2.87, 1.45, 11.67], [2.83, 4.28, 11.69], [4.12, 2.85, 11.77], [1.57, 2.84, 11.8], [5.64, 17.1, 12.69], [2.85, 4.12, 13.59], [2.85, 1.58, 13.59], [1.43, 2.85, 13.69], [4.28, 2.85, 13.69], [0.0, 1.58, 13.8], [0.0, 4.12, 13.8], [2.85, 0.0, 14.7], [4.43, 2.85, 15.6], [1.27, 2.85, 15.6], [0.0, 4.28, 15.71], [0.0, 1.43, 15.71], [1.27, 0.0, 15.82], [4.43, 0.0, 15.82], [2.85, 2.85, 16.72], [0.0, 1.27, 17.62], [0.0, 4.43, 17.62], [4.28, 0.0, 17.73], [1.43, 0.0, 17.73], [2.85, 4.43, 17.83], [2.85, 1.27, 17.83], [0.0, 2.85, 18.73], [1.58, 0.0, 19.63], [4.12, 0.0, 19.63], [2.85, 1.43, 19.74], [2.85, 4.28, 19.74], [4.12, 2.85, 19.85], [1.58, 2.85, 19.85], [0.0, 0.04, 20.73], [2.85, 4.09, 21.67], [2.85, 1.57, 21.68], [1.39, 2.8, 21.77], [4.31, 2.8, 21.77], [0.0, 1.64, 21.76], [0.0, 4.18, 21.89], [2.85, 17.09, 22.69], [4.38, 2.93, 23.74], [1.32, 2.93, 23.74], [0.0, 4.32, 23.69], [4.34, 1.46, 24.89], [1.44, 16.89, 24.14], [4.26, 16.89, 24.14], [2.85, 3.84, 24.68], [0.0, 1.55, 25.87], [1.36, 1.47, 24.89], [2.85, 1.97, 25.61], [1.28, 8.9, 7.24], [5.66, 9.64, 7.87], [4.09, 10.27, 7.78], [2.75, 8.8, 8.41], [5.61, 6.82, 9.48], [0.09, 10.07, 9.61], [4.18, 5.61, 9.52], [1.35, 5.75, 9.84], [2.71, 10.14, 9.86], [2.79, 6.97, 9.59], [0.01, 8.4, 10.65], [1.56, 5.78, 11.65], [4.09, 5.71, 11.53], [2.87, 7.15, 11.67], [2.83, 9.98, 11.69], [4.12, 8.55, 11.77], [1.57, 8.54, 11.8], [5.64, 5.7, 12.69], [2.85, 9.82, 13.59], [2.85, 7.28, 13.59], [1.43, 8.55, 13.69], [4.28, 8.55, 13.69], [0.0, 7.28, 13.8], [0.0, 9.82, 13.8], [2.85, 5.7, 14.7], [4.43, 8.55, 15.6], [1.27, 8.55, 15.6], [0.0, 9.98, 15.71], [0.0, 7.13, 15.71], [1.27, 5.7, 15.82], [4.43, 5.7, 15.82], [2.85, 8.55, 16.72], [0.0, 6.97, 17.62], [0.0, 10.13, 17.62], [4.28, 5.7, 17.73], [1.43, 5.7, 17.73], [2.85, 10.13, 17.83], [2.85, 6.97, 17.83], [0.0, 8.55, 18.73], [1.58, 5.7, 19.63], [4.12, 5.7, 19.63], [2.85, 7.13, 19.74], [2.85, 9.98, 19.74], [4.12, 8.55, 19.85], [1.58, 8.55, 19.85], [0.0, 5.74, 20.73], [2.85, 9.79, 21.67], [2.85, 7.27, 21.68], [1.39, 8.5, 21.77], [4.31, 8.5, 21.77], [-0.0, 7.33, 21.76], [0.0, 9.88, 21.89], [2.85, 5.69, 22.69], [4.38, 8.63, 23.74], [1.32, 8.63, 23.74], [0.0, 10.02, 23.69], [4.34, 7.16, 24.9], [1.44, 5.49, 24.14], [4.26, 5.49, 24.14], [2.85, 9.54, 24.68], [0.0, 7.25, 25.88], [1.36, 7.16, 24.89], [2.85, 7.67, 25.6], [1.28, 14.6, 7.24], [5.66, 15.34, 7.87], [4.09, 15.97, 7.78], [2.75, 14.5, 8.41], [5.61, 12.53, 9.48], [0.09, 15.78, 9.61], [4.18, 11.31, 9.52], [1.35, 11.45, 9.84], [2.71, 15.84, 9.86], [2.79, 12.67, 9.59], [0.01, 14.1, 10.65], [1.56, 11.48, 11.65], [4.09, 11.41, 11.53], [2.87, 12.85, 11.67], [2.83, 15.68, 11.69], [4.12, 14.25, 11.77], [1.57, 14.25, 11.8], [5.64, 11.4, 12.69], [2.85, 15.52, 13.59], [2.85, 12.98, 13.59], [1.43, 14.25, 13.69], [4.28, 14.25, 13.69], [0.0, 12.98, 13.8], [0.0, 15.52, 13.8], [2.85, 11.4, 14.7], [4.43, 14.25, 15.6], [1.27, 14.25, 15.6], [0.0, 15.68, 15.71], [0.0, 12.83, 15.71], [1.27, 11.4, 15.82], [4.43, 11.4, 15.82], [2.85, 14.25, 16.72], [0.0, 12.67, 17.62], [0.0, 15.83, 17.62], [4.28, 11.4, 17.73], [1.43, 11.4, 17.73], [2.85, 15.83, 17.83], [2.85, 12.67, 17.83], [0.0, 14.25, 18.73], [1.58, 11.4, 19.63], [4.12, 11.4, 19.63], [2.85, 12.83, 19.74], [2.85, 15.68, 19.74], [4.12, 14.25, 19.85], [1.58, 14.25, 19.85], [0.0, 11.44, 20.73], [2.85, 15.49, 21.66], [2.85, 12.97, 21.68], [1.39, 14.2, 21.77], [4.31, 14.2, 21.77], [0.0, 13.04, 21.76], [0.0, 15.58, 21.89], [2.85, 11.39, 22.69], [4.38, 14.33, 23.73], [1.32, 14.33, 23.73], [0.0, 15.73, 23.69], [4.35, 12.87, 24.88], [1.44, 11.19, 24.13], [4.27, 11.19, 24.13], [2.85, 15.24, 24.68], [0.0, 12.99, 25.87], [1.36, 12.87, 24.88], [2.85, 13.35, 25.59], [4.04, 0.19, 50.36], [4.99, 15.86, 48.56], [3.09, 14.44, 48.15], [4.04, 0.19, 46.92], [2.14, 15.86, 46.51], [3.09, 14.44, 44.71], [4.04, 0.19, 42.27], [4.99, 15.86, 40.46], [3.09, 14.44, 40.05], [4.04, 0.19, 38.82], [2.14, 15.86, 38.41], [3.09, 14.44, 36.61], [4.04, 0.19, 34.17], [4.99, 15.86, 32.36], [3.1, 14.44, 31.96], [4.05, 0.19, 30.72], [2.15, 15.87, 30.32], [3.1, 14.45, 28.51], [0.24, 14.44, 50.36], [1.19, 13.01, 48.56], [4.99, 11.59, 48.15], [0.24, 14.44, 46.92], [4.04, 13.01, 46.51], [4.99, 11.59, 44.71], [0.24, 14.44, 42.27], [1.19, 13.01, 40.46], [4.99, 11.59, 40.05], [0.24, 14.44, 38.82], [4.04, 13.01, 38.41], [4.99, 11.59, 36.61], [0.24, 14.44, 34.17], [1.19, 13.02, 32.36], [4.99, 11.59, 31.96], [0.25, 14.44, 30.72], [4.05, 13.01, 30.32], [4.99, 11.58, 28.52], [4.04, 8.74, 50.36], [4.99, 7.31, 48.56], [3.09, 5.89, 48.15], [4.04, 8.74, 46.92], [2.14, 7.31, 46.51], [3.09, 5.89, 44.71], [4.04, 8.74, 42.27], [4.99, 7.31, 40.46], [3.09, 5.89, 40.05], [4.04, 8.74, 38.82], [2.14, 7.31, 38.41], [3.09, 5.89, 36.61], [4.04, 8.74, 34.17], [4.99, 7.31, 32.36], [3.09, 5.89, 31.95], [4.04, 8.74, 30.72], [2.14, 7.32, 30.31], [3.1, 5.88, 28.49], [2.14, 11.59, 50.36], [3.09, 10.16, 48.56], [1.19, 8.74, 48.15], [2.14, 11.59, 46.92], [0.24, 10.16, 46.51], [1.19, 8.74, 44.71], [2.14, 11.59, 42.27], [3.09, 10.16, 40.46], [1.19, 8.74, 40.05], [2.14, 11.59, 38.82], [0.24, 10.16, 38.41], [1.19, 8.74, 36.61], [2.14, 11.59, 34.17], [3.09, 10.16, 32.36], [1.2, 8.74, 31.96], [2.14, 11.59, 30.72], [0.24, 10.16, 30.32], [1.2, 8.75, 28.51], [0.24, 5.89, 50.36], [1.19, 4.46, 48.56], [4.99, 3.04, 48.15], [0.24, 5.89, 46.92], [4.04, 4.46, 46.51], [4.99, 3.04, 44.71], [0.24, 5.89, 42.27], [1.19, 4.46, 40.46], [4.99, 3.04, 40.05], [0.24, 5.89, 38.82], [4.04, 4.46, 38.41], [4.99, 3.04, 36.61], [0.24, 5.89, 34.17], [1.19, 4.46, 32.36], [5.0, 3.04, 31.96], [0.24, 5.89, 30.72], [4.05, 4.46, 30.31], [4.99, 3.05, 28.51], [2.14, 3.04, 50.36], [3.09, 1.61, 48.56], [1.19, 0.19, 48.15], [2.14, 3.04, 46.92], [0.24, 1.61, 46.51], [1.19, 0.19, 44.71], [2.14, 3.04, 42.27], [3.09, 1.61, 40.46], [1.19, 0.19, 40.05], [2.14, 3.04, 38.82], [0.24, 1.61, 38.41], [1.19, 0.19, 36.61], [2.14, 3.04, 34.17], [3.09, 1.61, 32.36], [1.19, 0.19, 31.96], [2.14, 3.04, 30.72], [0.24, 1.62, 30.32], [1.2, 0.18, 28.5]], "largest_force_eV_per_A": 0.038}, "notes_on_the_results": {"warnings": ["MgAl₂O₄'s bare levels, and so the dipole, are those of its partly filled plane, and may be far from a real surface's. So may the line-up, where the crystals hardly bond.", "Real CrSBr is an antiferromagnet, whose ferromagnetic layers alternate in direction.", "The joined cell has rearranged, moving an atom of O in MgAl₂O₄ by 2.9 Å, and another search could end elsewhere.", "Alone, the slab of MgAl₂O₄ has rearranged, moving an atom of O by 2.8 Å, much as in the joined cell. Its bare levels are that slab's, and the work is measured against it.", "The comparison with measurements had each search's own bare slabs and joined cell, so it doesn't test a work that is found this way."], "why_null": "Values of valence_offset_eV, conduction_offset_eV, work_of_separation_J_per_m2, shortest_distance_across_A, interface_dipole_eV, alignment and bonding that aren't known to be sound are left out."}, "run_times": ["structure search with the learned potential PET-MAD and D3 (297 atoms): 653 s on 16 vCPUs (Intel Xeon).", "r²SCAN+rVV10 potentials and edges of a bulk crystal in our DFT code, 2 runs (6 to 14 atoms): 4 to 9 s each on 16 vCPUs (AMD EPYC).", "HSE06 band edges of a bulk crystal in our DFT code, 2 runs (6 to 14 atoms): 11 to 20 s each on 16 vCPUs (Intel Xeon).", "r²SCAN+rVV10 relaxation of a slab in our DFT code (297 atoms): 895 s on 60 vCPUs (Intel Xeon).", "r²SCAN+rVV10 single point of a slab in our DFT code (297 atoms): 599 s on 60 vCPUs (Intel Xeon).", "r²SCAN+rVV10 relaxation of a slab in our DFT code, 2 runs (108 to 189 atoms): 131 to 170 s each on 16 vCPUs (AMD EPYC).", "r²SCAN+rVV10 single point of a slab in our DFT code, 2 runs (108 to 189 atoms): 137 to 167 s each on 16 vCPUs (Intel Xeon).", "r²SCAN+rVV10 single point of the table's slab in our DFT code (189 atoms): 68 s on 16 vCPUs (Intel Xeon).", "r²SCAN+rVV10 single point of a slab, with spin, in our DFT code, 2 runs (297 atoms): 550 to 1,134 s each on 32 vCPUs (AMD EPYC, Intel Xeon).", "r²SCAN+rVV10 single point of a slab in our DFT code (189 atoms): 68 s on 16 vCPUs (AMD EPYC).", "r²SCAN+rVV10 single point of a slab, with spin, in our DFT code (108 atoms): 108 s on 16 vCPUs (Intel Xeon).", "potentials and band edges of a bulk crystal in our DFT code, in r²SCAN+rVV10, 2 runs (6 to 14 atoms): 5 to 9 s each on 16 vCPUs (AMD EPYC).", "search of a film's placings with the learned potential PET-MAD and D3 (297 atoms): 155 s on 16 vCPUs (Intel Xeon).", "r²SCAN+rVV10 relaxation of a slab in our DFT code (297 atoms): 548 s on 60 vCPUs (AMD EPYC).", "HSE06 band edges of MgAl₂O₄, at listed points and over the zone, in our DFT code (14 atoms): 17 s on 16 vCPUs (AMD EPYC).", "HSE06 band edges of CrSBr, at listed points and over the zone, in our DFT code (6 atoms): 25 s on 16 vCPUs (Intel Xeon)."]}